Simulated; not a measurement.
{"formula": "LiSbAt4", "space_group": "C2/m", "property": "Bader charges", "method": {"name": "r²SCAN+rVV10, with Bader's analysis of the density", "program": "our DFT code", "known_error": "In our tests on over 100 crystals, our DFT code's and VASP's mean charges of an element differed by 0.01 e in the median, and by about 0.3 e at most, in perchlorates, where our DFT code's match a calculation with all the electrons."}, "notes": ["Sites are numbered by element in the order of the structure's list, and are given only where an element's atoms differ by 0.05 e or more.", "A Bader charge is not an oxidation state: in a salt it's usually smaller, and in an alloy it also counts how the atoms share the space.", "Our own script averages the atoms' charges, and gives any maximum of the density on a bond between two like atoms of a non-metal or metalloid to those atoms.", "The values leave out spin–orbit coupling.", "The remaining notes are on the crystal's structure and ground state.", "Nearly all the compounds of At from which the hull is built are copies of like elements' compounds, so a missing competing phase is likelier than usual.", "Spin–orbit coupling, left out unless a result names it, is strong in At. In our r²SCAN tests it raised four astatides' formation energies by 0.2 eV per At atom, lowered KAtF₄'s by as much, and narrowed the astatides' gaps by up to 0.9 eV.", "The ground state's two gaps alone don't show whether spin–orbit coupling has inverted the bands.", "Without spin–orbit coupling, a narrow gap in r²SCAN+rVV10 of a compound of Sb, Te, Hg or Tl can be too wide as well as too narrow.", "With spin–orbit coupling a gap in r²SCAN+rVV10 is usually too narrow, unless the bands are inverted, so it needn't be nearer the real one than the gap without."], "values": {"mean_charges_e": {"Li": 0.9, "Sb": 0.81, "At": -0.43}, "charges_of_unlike_sites_e": {"At1": -0.32, "At2": -0.53}, "mean_basin_volumes_Å3": {"Li": 4.3, "Sb": 25.1, "At": 50.7}}, "structure": {"cell": {"a": 15.933, "b": 4.352, "c": 7.572, "beta": 117.76}, "sites": [["Li", "2a", 0, 0, 0], ["Sb", "2d", 0, 0.5, 0.5], ["At", "4i", 0.1337, 0, 0.464], ["At", "4i", 0.3763, 0, 0.0416]], "relaxed_in": "r²SCAN+rVV10", "starting_structure": "a guess, made by putting other elements into another crystal's structure, with its cell estimated from like compounds, by learned potentials and a fit to DFT's volumes"}, "ground_state": {"method": "r²SCAN+rVV10", "program": "our DFT code", "energy_above_hull_meV_per_atom": 7, "magnetic_order": "none"}, "run_times": {"this_property": ["Our DFT code, r²SCAN+rVV10 single point with Bader charges (6 atoms, 200 k-points): 31 s on 4 vCPUs (Intel Xeon)."]}}